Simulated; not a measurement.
{"title": "Ligand's substitution by a radical, on hydroxylated β-Ga₂O₃(010), with 5.8 terminal OH and 5.8 bridging OH per nm²: first GaEt₃ binds at O–H and loses Et as C₂H₆; and in this step the radical O replaces the grafted group's Et, which leaves as a radical", "sort": "ligand's substitution by a radical", "series": [{"series": "on several surfaces: first GaEt₃ binds at X–H and loses Et as C₂H₆; and in this step the radical O replaces the grafted group's Et, which leaves as a radical", "what_changes": "the surface", "here": "hydroxylated β-Ga₂O₃(010), with 5.8 terminal OH and 5.8 bridging OH per nm²"}, {"series": "on hydroxylated β-Ga₂O₃(010), with 5.8 terminal OH and 5.8 bridging OH per nm²: first GaL₃ binds at O–H and loses L as HL; and in this step the radical O replaces the grafted group's L, which leaves as a radical", "what_changes": "the ligand L", "here": "Et"}, {"series": "on hydroxylated β-Ga₂O₃(010), with 5.8 terminal OH and 5.8 bridging OH per nm²: first GaEt₃ binds at O–H and loses Et as C₂H₆; and in this step the radical R replaces the grafted group's Et, which leaves as a radical", "what_changes": "the radical R", "here": "O"}], "method": "The structures were to be converged with r²SCAN+rVV10 on a slab, in the DFT code, after any search for them with a learned potential.", "no_result": "The search with the potential found no path. Nor did the potential find a product that holds together.", "run_times": ["search for the lowest product with the learned potential PET-MAD and D3(BJ), 2 runs (183 to 190 atoms): 807 to 984 s each on 16 vCPUs (AMD EPYC, Intel Xeon).", "first guesses at the step's saddles with the learned potential PET-MAD and D3(BJ) (190 atoms): 871 s on 16 vCPUs (AMD EPYC).", "relaxations with a learned potential, and not DFT (182 atoms): 80 s on one shared H100.", "checks of the proposed structures with the learned potential PET-MAD and D3(BJ) (190 atoms): 61 s on 8 vCPUs (AMD EPYC).", "r²SCAN+rVV10 relaxation, with the learned potential PET-MAD choosing the steps, 6 runs (168 to 182 atoms): 39 to 86 s each on 16 vCPUs (AMD EPYC).", "r²SCAN+rVV10 single point, with a search for lower electronic states, 6 runs (168 to 182 atoms): 55 to 124 s each on 16 vCPUs (AMD EPYC).", "r²SCAN+rVV10 relaxation of a molecule in the DFT code, with the learned potential PET-MAD choosing the steps, 2 runs (1 to 22 atoms): 26 to 37 s each on 8 vCPUs (AMD EPYC).", "r²SCAN+rVV10 single point of a molecule in the DFT code, with a search for lower electronic states, 2 runs (1 to 22 atoms): 25 to 35 s each on 8 vCPUs (AMD EPYC).", "search for the step's paths with the learned potential PET-MAD and D3(BJ) (183 atoms): 7,751 s on 16 vCPUs (Intel Xeon)."]}